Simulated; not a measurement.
{"series": "The ideal strength of bixbyite-type crystals in shear on (0 1 1) along [1 1 -1]", "what_changes": "the crystal", "about": "These values are gathered from the members' own records, and the series may have further members that aren't given here. A pair of members is compared in the methods that have both. The methods disagree on it if two put it in opposite orders, each by more than any stated margin, and it's otherwise too close to tell if one is within that margin. Signs are counted likewise. A percentage is null where the mean size is within the margin. Agreement between methods doesn't show that they're right.", "quantities": [{"quantity": "the peak stress, in GPa", "methods_and_checks": ["The ideal strength is the first peak of the true stress against the engineering strain, along a path that keeps the cell's periodicity and the symmetry that the load leaves. It is an upper bound for a crystal with no defects, and real ones usually fail far below it. Each functional followed its own path in VASP 6.6.1 (a patched build), but any value of HSE06's is an estimate from a single point. On the cases calculated so far, the main method missed its check against published measurements, most of them taken from abstracts or at second hand: a crystal's lowest limit in shear differed from the stress at an indenter's first pop-in by 38% (1.9 GPa) at the median of 22 crystals, and was the higher in 12, and the order was right in 83% of the pairs whose measurements differ by over 30%."], "members": [{"member": "bixbyite-type Y2O3", "r2SCAN": 12.2, "PBEsol": 11.9, "RPBE": 11.0, "HSE06": 12.6}, {"member": "bixbyite-type In2O3", "r2SCAN": 12.6, "PBEsol": 11.9, "RPBE": 9.77, "HSE06": 12.5}], "agreement": {"margin": 0.2, "all methods": {"on_each_member's_sign": {"agree": 2, "disagree": 0}, "on_each_pair's_order": {"agree": 0, "disagree": 1}}, "PBEsol against r2SCAN": {"on_each_member's_sign": {"agree": 2, "disagree": 0}, "on_each_pair's_order": {"agree": 0, "disagree": 0, "too_close_to_tell": 1}, "mean_difference": -0.5, "mean_absolute_difference_as_percent_of_the_mean_size": 4.0, "mean_absolute_difference_in_changes_between_members_as_percent_of_their_mean_size": 100.0}, "RPBE against r2SCAN": {"on_each_member's_sign": {"agree": 2, "disagree": 0}, "on_each_pair's_order": {"agree": 0, "disagree": 1}, "mean_difference": -2.01, "mean_absolute_difference_as_percent_of_the_mean_size": 16.2, "mean_absolute_difference_in_changes_between_members_as_percent_of_their_mean_size": 407.5}, "HSE06 against r2SCAN": {"on_each_member's_sign": {"agree": 2, "disagree": 0}, "on_each_pair's_order": {"agree": 0, "disagree": 0, "too_close_to_tell": 1}, "mean_difference": 0.15, "mean_absolute_difference_as_percent_of_the_mean_size": 2.0, "mean_absolute_difference_in_changes_between_members_as_percent_of_their_mean_size": 125.0}}}, {"quantity": "the strain at the peak, in per cent", "methods_and_checks": ["The ideal strength is the first peak of the true stress against the engineering strain, along a path that keeps the cell's periodicity and the symmetry that the load leaves. It is an upper bound for a crystal with no defects, and real ones usually fail far below it. Each functional followed its own path in VASP 6.6.1 (a patched build), but any value of HSE06's is an estimate from a single point. On the cases calculated so far, the main method missed its check against published measurements, most of them taken from abstracts or at second hand: a crystal's lowest limit in shear differed from the stress at an indenter's first pop-in by 38% (1.9 GPa) at the median of 22 crystals, and was the higher in 12, and the order was right in 83% of the pairs whose measurements differ by over 30%."], "members": [{"member": "bixbyite-type Y2O3", "r2SCAN": 25.9, "PBEsol": 25.6, "RPBE": 24.5}, {"member": "bixbyite-type In2O3", "r2SCAN": 24.5, "PBEsol": 26.2, "RPBE": 22.8}], "agreement": {"margin": 2.0, "all methods": {"on_each_member's_sign": {"agree": 2, "disagree": 0}, "on_each_pair's_order": {"agree": 0, "disagree": 0, "too_close_to_tell": 1}}, "PBEsol against r2SCAN": {"on_each_member's_sign": {"agree": 2, "disagree": 0}, "on_each_pair's_order": {"agree": 0, "disagree": 0, "too_close_to_tell": 1}, "mean_difference": 0.7, "mean_absolute_difference_as_percent_of_the_mean_size": 4.0, "mean_absolute_difference_in_changes_between_members_as_percent_of_their_mean_size": null}, "RPBE against r2SCAN": {"on_each_member's_sign": {"agree": 2, "disagree": 0}, "on_each_pair's_order": {"agree": 0, "disagree": 0, "too_close_to_tell": 1}, "mean_difference": -1.55, "mean_absolute_difference_as_percent_of_the_mean_size": 6.2, "mean_absolute_difference_in_changes_between_members_as_percent_of_their_mean_size": null}}}]}